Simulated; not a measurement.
{"series": "Adsorption of SiH3(NMe2) on AlN(0001)", "what_changes": "how the surface is ended", "about": "These values are gathered from the members' own records, and the series may have further members that aren't given here. A pair of members is compared in the methods that have both. The methods disagree on it if two put it in opposite orders, each by more than any stated margin, and it's otherwise too close to tell if one is within that margin. Signs are counted likewise. A percentage is null where the mean size is within the margin. Agreement between methods doesn't show that they're right.", "quantities": [{"quantity": "adsorption energy, in eV", "methods_and_checks": ["Plane-wave PAW DFT, with one adsorbate in a periodic slab's cell. A learned potential proposed the poses, r²SCAN+rVV10 relaxed the best, and the other functionals took its lowest structure, which they relaxed again on metals and left as it was elsewhere, so another form may be lower in them. Each value is for the lowest structure found in which the adsorbate stays whole, counted from the clean slab and the free adsorbate, and is negative for binding. A member that reacted in every start, or in effect in its lowest structure, is missing. Reactions weren't searched for and no barrier was calculated, so a member with no remark on a lower product may be only metastable too. Members can also differ in their cell, as each one's coverage shows, and unlike surfaces in their slab's thickness and in how fully they're ended."], "members": [{"member": "AlN(0001), with three F for every four top Al atoms", "note": "1.0 per nm²; N bonded to the surface's Al at 2.07 Å, with 6 Al–F bonds of the slab opened; its class is unchecked against measurements", "r²SCAN+rVV10": -2.2, "rev-vdW-DF2": -1.8, "RPBE-D3": -1.89, "HSE06-D3": -2.29, "ωB97M-V": -2.11}, {"member": "AlN(0001), with NH₂ on three in four of the top Al atoms and NH₃ on the rest", "note": "1.0 per nm²; no bond to the surface; its class is unchecked against measurements", "r²SCAN+rVV10": -0.52, "rev-vdW-DF2": -0.46, "RPBE-D3": -0.51, "HSE06-D3": -0.53, "ωB97M-V": -0.56}, {"member": "AlN(0001), with OH on three in four of the top Al atoms and H₂O on the rest", "note": "1.0 per nm²; hydrogen-bonded; counted from a metastable form of the clean slab; the search also met a lower product of a reaction, at -0.64 eV in r²SCAN+rVV10; its class is unchecked against measurements", "r²SCAN+rVV10": -0.59, "rev-vdW-DF2": -0.52, "RPBE-D3": -0.53, "HSE06-D3": -0.58, "ωB97M-V": -0.56}], "agreement": {"margin": 0.05, "all methods": {"on_each_member's_sign": {"agree": 3, "disagree": 0}, "on_each_pair's_order": {"agree": 2, "disagree": 0, "too_close_to_tell": 1}}, "rev-vdW-DF2 against r²SCAN+rVV10": {"on_each_member's_sign": {"agree": 3, "disagree": 0}, "on_each_pair's_order": {"agree": 3, "disagree": 0}, "mean_difference": 0.177, "mean_absolute_difference_as_percent_of_the_mean_size": 16.0, "mean_absolute_difference_in_changes_between_members_as_percent_of_their_mean_size": 20.2}, "RPBE-D3 against r²SCAN+rVV10": {"on_each_member's_sign": {"agree": 3, "disagree": 0}, "on_each_pair's_order": {"agree": 2, "disagree": 0, "too_close_to_tell": 1}, "mean_difference": 0.127, "mean_absolute_difference_as_percent_of_the_mean_size": 11.5, "mean_absolute_difference_in_changes_between_members_as_percent_of_their_mean_size": 17.9}, "HSE06-D3 against r²SCAN+rVV10": {"on_each_member's_sign": {"agree": 3, "disagree": 0}, "on_each_pair's_order": {"agree": 2, "disagree": 0, "too_close_to_tell": 1}, "mean_difference": -0.03, "mean_absolute_difference_as_percent_of_the_mean_size": 3.3, "mean_absolute_difference_in_changes_between_members_as_percent_of_their_mean_size": 6.0}, "ωB97M-V against r²SCAN+rVV10": {"on_each_member's_sign": {"agree": 3, "disagree": 0}, "on_each_pair's_order": {"agree": 2, "disagree": 0, "too_close_to_tell": 1}, "mean_difference": 0.0267, "mean_absolute_difference_as_percent_of_the_mean_size": 4.8, "mean_absolute_difference_in_changes_between_members_as_percent_of_their_mean_size": 7.7}}}]}